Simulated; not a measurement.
{"property": "nucleation of a metal on a surface: a small cluster, flat against heaped", "metal": "Nb", "atoms": 3, "substrate": "bare GaN(10-10)", "series": ["Nb clusters on bare GaN(10-10), by the number of atoms", "Clusters of 3 atoms on bare GaN(10-10), by the metal", "Clusters of 3 Nb atoms, by the substrate"], "slab": "The slab was cut from the bulk crystal, with 4 bilayers and a bare, relaxed back. The lowest 2 are held. Its cell has 96 atoms.", "method": "Plane-wave PAW DFT, with a dipole correction, a 2×2 k-mesh and 0.03 eV of Gaussian smearing, from which the energies are extrapolated to none. r²SCAN+rVV10 (cutoff 510 eV) chose the structures. PBEsol (510 eV) and rev-vdW-DF2 (510 eV) relaxed those again wherever they give a value, with no wider search. All are on r²SCAN+rVV10's lattice. In the DFT code each final energy had a search for lower electronic states with collinear spins, which doesn't try every magnetic order. There is no spin–orbit, zero-point or thermal term, and no vibrations were calculated. The free atom is in each method's lowest state, which needn't be the real atom's.", "search": "The learned potentials PET-MAD-S v1.6.0 and PET-OMat-S v1.0.0 (with D3) and a third one relaxed 370 random, grown and altered starts, and any that split or came within 4.3 Å of its periodic image was dropped. r²SCAN+rVV10 at 450 eV on a 1×1 k-mesh shifted off Γ began to relax 18 of their low structures, and went on with 7, of which 2 had the full settings. A potential also chose some of the relaxations' steps, but every structure here ends on DFT's own forces (at most 0.06 eV/Å, or 0.08 in the other relaxed methods).", "definitions": "A cluster is heaped if an atom sits on top of others, or stands over 1.2 Å above one and clearly further from the slab, so an upright one counts. Any other is called flat, and can be tilted, puckered or even three-dimensional. Either may be a saddle. One under which a bond of the slab has parted counts apart, as reacted. Reactions, alloying and defects weren't searched for. But for their difference, the energies are of the lower of flat and heaped, and a positive binding is a gain.", "known_errors": "This method missed our own marks against measurements. In r²SCAN+rVV10, dimers' binding on metals had a median error of 47% (0.09 eV; always guessing the measured median gives 34%), too strong in 6 of 14, with the right sign in 10 of 11 changes over 0.1 eV. Lone atoms' binding, nearly all on metals, had a median error of 26% (0.53 eV; always guessing the measured median gives 15%), too strong in 21 of 26, with the right sign in 48 of 62 changes over 0.1 eV. Whether the flat cluster of six is the lower gave the observed wetting in 50 of 59 pairs, and wrongly said 'wets' in 9 and 'does not wet' in 0, while guessing that metals alone are wetted gets 50. No nitride, silica or passivated face was among these. A search of twice the effort from another seed, on 25 random pairs of this sort, ended over 0.1 eV lower for 8 of 129 structures and as much higher for 1 (by at most 1.2 eV, or 11% of that one's binding against free atoms). It found 6 forms that the first hadn't, and missed 3. With a denser mesh (and a metal one layer thicker) or a wider sheet, the binding per atom of 12 clusters of four against free atoms moved by at most 0.09 eV (2%). Heaped less flat moved by at most 0.11 eV (10% of its mean size), but for one case whose new search missed the lowest heap, by 2.0 eV.", "doubts": ["Some of these results are doubtful; see the notes after them."], "note": "Its flat form's atoms differ in height by 1.0 Å, so that form isn't a level layer.", "energies_eV": {"heaped less flat, for the whole cluster (positive if flat is lower)": {"r²SCAN+rVV10": 1.5, "PBEsol": 1.35, "rev-vdW-DF2": 1.27}, "binding per atom, against lone adatoms": {"r²SCAN+rVV10": 0.34, "PBEsol": 0.44, "rev-vdW-DF2": 0.24}, "binding of the last atom, against a lone adatom": {"r²SCAN+rVV10": 1.03, "PBEsol": 1.12, "rev-vdW-DF2": 0.75}, "energy per atom over the bulk metal": {"r²SCAN+rVV10": 1.66, "PBEsol": 1.82, "rev-vdW-DF2": 1.64}, "binding per atom, against free atoms": {"r²SCAN+rVV10": 5.1, "PBEsol": 5.89, "rev-vdW-DF2": 5.71}}, "agreement_on_the_sign": {"heaped less flat, for the whole cluster (positive if flat is lower)": "all 3 methods agree", "binding per atom, against lone adatoms": "all 3 methods agree"}, "structures_in_r²SCAN+rVV10": {"surface_cell_ang": [[10.85, 0.0], [-4.94, 9.09]], "flat": {"shape": "planar", "raised_atoms": 0, "distances_between_neighbours_ang": [2.35, 2.51], "each_atom's_nearest_in_the_slab_ang": ["N 2.01, N 2.04", "Ga 2.68, Ga 2.70", "N 2.06, N 2.18"], "heights_over_the_clean_slab's_highest_atom_but_H_ang": [1.42, 2.39, 1.45], "largest_move_of_a_slab_atom_but_H_ang": 0.58, "bader_charge_e": 2.06, "atoms'_Hirshfeld_moments_muB": [0.9, -0.5, 0.8], "moment_of_the_cell_muB": 1.0, "highest_filled_and_lowest_empty_level_on_the_mesh_from_the_vacuum_eV": [-3.76, -3.61], "binding_within_the_cluster_lifted_off_and_frozen_eV": 4.83, "binding_of_that_frozen_cluster_to_the_slab_eV": 10.47, "distance_to_its_periodic_image_ang": 5.9, "atoms_from_its_middle_ang": ["Nb -1.06 1.99 -0.33", "Nb 0.05 -0.03 0.64", "Nb 1.01 -1.96 -0.30"], "nearest_slab_atoms_ang": ["N -2.46 1.54 -1.71", "N 0.12 2.99 -1.67", "N -0.02 -2.98 -1.78", "N 2.63 -1.60 -1.72", "Ga 1.00 -1.71 -2.91", "Ga -1.47 2.84 -2.82", "Ga -1.44 -0.37 -1.57", "Ga 1.18 1.09 -1.54", "Ga 0.95 -4.72 -1.52", "N 0.11 -0.04 -2.81", "Ga 3.55 -3.22 -1.97"]}, "heaped": {"shape": "planar", "raised_atoms": 1, "distances_between_neighbours_ang": [2.4, 2.5, 2.89], "each_atom's_nearest_in_the_slab_ang": ["N 2.22, N 2.37, N 2.41, Ga 2.53", "Ga 2.95, N 3.39", "N 1.91"], "heights_over_the_clean_slab's_highest_atom_but_H_ang": [1.21, 2.81, 1.42], "largest_move_of_a_slab_atom_but_H_ang": 0.66, "bader_charge_e": 2.12, "atoms'_Hirshfeld_moments_muB": [0.0, 0.8, -0.1], "moment_of_the_cell_muB": 1.0, "highest_filled_and_lowest_empty_level_on_the_mesh_from_the_vacuum_eV": [-3.98, -3.27], "binding_within_the_cluster_lifted_off_and_frozen_eV": 6.3, "binding_of_that_frozen_cluster_to_the_slab_eV": 7.49, "distance_to_its_periodic_image_ang": 8.0, "atoms_from_its_middle_ang": ["Nb 1.15 0.87 -0.60", "Nb -0.62 0.60 1.00", "Nb -0.52 -1.47 -0.40"], "nearest_slab_atoms_ang": ["N 0.47 -0.80 -1.89", "N -2.17 -2.39 -1.67", "N 3.17 0.49 -1.78", "N 0.62 1.95 -2.69", "Ga 1.65 0.36 -3.02", "Ga -1.32 -1.09 -2.90", "Ga 1.49 -2.87 -1.51", "Ga -1.17 1.91 -1.59", "Ga 1.62 3.41 -1.48", "Ga -1.42 -4.10 -2.07"]}}, "lone_adatom": {"binding_against_the_free_atom_eV": {"r²SCAN+rVV10": 4.76, "PBEsol": 5.44, "rev-vdW-DF2": 5.47}, "in_r²SCAN+rVV10": {"each_atom's_nearest_in_the_slab_ang": ["N 1.93, N 1.94"], "heights_over_the_clean_slab's_highest_atom_but_H_ang": [1.26], "largest_move_of_a_slab_atom_but_H_ang": 0.72, "bader_charge_e": 1.48, "atoms'_Hirshfeld_moments_muB": [0.9], "moment_of_the_cell_muB": 1.0, "highest_filled_and_lowest_empty_level_on_the_mesh_from_the_vacuum_eV": [-4.5, -3.52]}}, "free_atom's_unpaired_electrons": {"r²SCAN+rVV10": 5.0, "PBEsol": 5.0, "rev-vdW-DF2": 5.0, "HSE06+D3(BJ)": 5.0}, "bulk_metal_cohesive_energy_eV": {"r²SCAN+rVV10": 6.76, "PBEsol": 7.7, "rev-vdW-DF2": 7.34}, "clean_slab_in_r²SCAN+rVV10": {"band_edges_from_the_vacuum_on_a_2x2_mesh_through_Gamma_eV": [-5.87, -3.91]}, "other_runs": "Those of the lone adatom, the clean slab and the other references are in this pair's record of two atoms, and each smaller cluster's in its own.", "notes_on_the_results": {"doubts": ["The lone adatom is only metastable. A separate search found one that stretches or opens a bond of the surface, and is more strongly bound by 1.34 eV in r²SCAN+rVV10 (22% of its binding).", "With 2 Nb a reacted structure lies lower in r²SCAN+rVV10, so the intact ones that the energies use are only metastable.", "The program questioned the state or energy of the free atom in PBEsol (fractionally_occupied_shell) and the free atom in rev-vdW-DF2 (fractionally_occupied_shell)."]}, "run_times": ["relaxations with a learned potential, and not DFT, 4 runs (99 atoms): 1 to 19 s each on one shared H100.", "search for a cluster's structures on the learned potential PET-MAD-S v1.6.0 (99 atoms): 477 s on 8 vCPUs (AMD EPYC).", "search for a cluster's structures on the learned potential PET-OMat-S v1.0.0 (99 atoms): 345 s on 8 vCPUs (AMD EPYC).", "r²SCAN+rVV10 points of a first look at a cluster, in the DFT code, 8 runs (99 atoms): 14 to 16 s each on one H100.", "r²SCAN+rVV10 points of a first look at a cluster (first steps chosen on PET-OMat-S v1.0.0, corrected to them), in the DFT code, 8 runs (99 atoms): 21 to 24 s each on one H100.", "r²SCAN+rVV10 points of a first look at a cluster (first steps chosen on PET-MAD-S v1.6.0, corrected to them), in the DFT code, 2 runs (99 atoms): 24 s each on one H100.", "r²SCAN+rVV10 points that relax a cluster (first steps chosen on PET-OMat-S v1.0.0, corrected to them), in the DFT code, 3 runs (99 atoms): 23 to 42 s each on one H100.", "r²SCAN+rVV10 points that relax a cluster, in the DFT code, 4 runs (99 atoms): 12 to 24 s each on one H100.", "r²SCAN+rVV10 points that relax a cluster, with the search for lower states, in the DFT code, 2 runs (99 atoms): 32 to 33 s each on one H100.", "PBEsol points that relax a cluster, with the search for lower states, in the DFT code, 2 runs (99 atoms): 22 to 34 s each on one H100.", "rev-vdW-DF2 points that relax a cluster, with the search for lower states, in the DFT code, 2 runs (99 atoms): 24 to 42 s each on one H100.", "r²SCAN+rVV10 single points of a cluster lifted off its slab, with the search for lower states, in the DFT code, 2 runs (3 atoms): 23 to 33 s each on one H100."]}